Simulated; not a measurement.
{"formula": "La2Ru3RhSi4", "space_group": "P-4m2", "property": "Bader charges", "method": {"name": "r²SCAN, with Bader's analysis of the density", "program": "our DFT code", "known_error": "In our tests on over 100 crystals, our DFT code's and VASP's mean charges of an element differed by 0.01 e in the median, and by about 0.3 e at most, in perchlorates, where our DFT code's match a calculation with all the electrons."}, "notes": ["Sites are numbered by element in the order of the structure's list, and are given only where an element's atoms differ by 0.05 e or more.", "A Bader charge is not an oxidation state: in a salt it's usually smaller, and in an alloy it also counts how the atoms share the space.", "Our own script averages the atoms' charges, and gives any maximum of the density on a bond between two like atoms of a non-metal or metalloid to those atoms.", "Electrons between the atoms, as in an electride, count as an atom's unless the density has a maximum there."], "structure": {"cell": {"a": 4.202, "c": 10.098}, "sites": [["La", "2g", 0, 0.5, 0.2462], ["Ru", "1a", 0, 0, 0], ["Ru", "1b", 0.5, 0.5, 0], ["Ru", "1c", 0.5, 0.5, 0.5], ["Rh", "1d", 0, 0, 0.5], ["Si", "2g", 0, 0.5, 0.6134], ["Si", "2g", 0, 0.5, 0.8912]], "relaxed_in": "r²SCAN", "starting_structure": "a guess, made by putting other elements into another crystal's structure, and relaxing or resizing it with learned potentials"}, "values": {"mean_charges_e": {"La": 1.6, "Ru": -1.0, "Rh": -1.04, "Si": 0.21}, "charges_of_unlike_sites_e": {"Ru1": -1.02, "Ru2": -1.02, "Ru3": -0.94}, "mean_basin_volumes_Å3": {"La": 20.4, "Ru": 19.3, "Rh": 19.4, "Si": 15.0}}, "ground_state": {"method": "r²SCAN", "program": "our DFT code", "energy_above_hull_meV_per_atom": 0, "magnetic_order": "none"}, "run_times": {"this_property": ["Our DFT code, r²SCAN single point with Bader charges (10 atoms, 486 k-points): 51 s on 4 vCPUs (AMD EPYC)."]}}